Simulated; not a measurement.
{"material": "amorphous Si₅₆Mg₃₅Ti₉ oxide", "family": "silicate, aluminate and oxynitride glasses", "design": {"Al": 0, "Mg": 35, "Sr": 0, "La": 0, "Y": 0, "Sc": 0, "Ta": 0, "Ti": 9, "nitrogen": 0}, "nominal_atomic_percent": {"Si": 21.13, "Mg": 13.21, "Ti": 3.4, "O": 62.26}, "method": "One small cell of this glass, which a learned potential quenched from the melt. r²SCAN in the DFT code relaxed the atoms without spin, in a cell whose volume the potential had set, and HSE06 was run on the result. A gap lies between a cell's highest filled and lowest empty levels at Γ, so tail and defect states count. The formation energy is from the elements' crystals and O₂ and N₂ molecules, with no correction. The quench is many orders of magnitude faster than any real melt's, and the glass has no hydrogen or pores, so a deposited film may be denser or lighter. This composition may crystallise or unmix when it is really melted.", "check_against_measurements": "None of these values has been checked against measurements.", "atoms_in_the_cell": {"Mg": 10, "O": 50, "Si": 17, "Ti": 3}, "shows_crystalline_order": false, "formation_energy_ev_per_atom": -2.936, "r2scan_gap_ev": 2.929, "hse06_gap_ev": 4.285, "relaxation": {"converged": true, "steps": 8, "energy_change_ev": -0.171, "largest_force_left_ev_per_angstrom": 0.042}, "structure_from_the_learned_potential": {"cubic_cell_side_angstrom": 10.241, "positions_angstrom": {"Mg": [[8.283, 1.1, 3.753], [2.619, 6.763, 5.972], [8.398, 8.424, 9.311], [4.814, 8.513, 5.658], [8.392, 8.084, 2.36], [7.758, 5.654, 8.561], [1.049, 4.19, 6.12], [3.229, 9.492, 2.576], [3.212, 6.932, 9.262], [7.142, 0.527, 6.761]], "O": [[6.653, 1.966, 0.704], [2.017, 3.628, 7.679], [2.055, 0.954, 5.433], [0.368, 4.466, 2.62], [9.382, 6.804, 8.544], [4.357, 8.509, 9.041], [9.285, 5.214, 5.721], [4.943, 0.881, 9.218], [1.387, 7.51, 9.928], [2.914, 0.109, 7.782], [0.584, 9.666, 6.892], [5.685, 4.515, 4.647], [9.652, 1.845, 9.643], [4.32, 6.667, 0.726], [0.753, 4.976, 9.554], [6.275, 2.47, 3.116], [7.361, 9.849, 2.948], [1.722, 8.35, 2.183], [2.834, 8.664, 5.791], [6.833, 4.875, 6.887], [8.011, 3.958, 1.914], [5.364, 4.239, 1.311], [8.303, 9.303, 7.589], [1.852, 3.21, 4.276], [7.12, 6.775, 5.243], [8.987, 6.634, 3.409], [4.87, 9.05, 3.854], [9.755, 1.957, 2.209], [9.523, 7.848, 5.68], [5.402, 9.832, 6.959], [7.348, 1.544, 8.497], [9.49, 8.422, 0.821], [1.79, 5.581, 4.72], [6.484, 7.714, 1.992], [4.66, 6.55, 6.092], [6.716, 2.312, 5.672], [8.682, 0.203, 5.404], [2.632, 1.092, 2.826], [8.838, 3.086, 4.251], [7.993, 3.969, 9.346], [1.846, 6.511, 7.737], [1.172, 10.104, 0.344], [4.203, 2.248, 4.75], [4.91, 9.545, 1.424], [9.155, 2.886, 7.198], [6.945, 9.643, 10.047], [2.992, 4.853, 2.325], [3.326, 4.775, 9.826], [6.818, 7.073, 9.493], [1.874, 2.72, 0.083]], "Si": [[5.983, 5.709, 5.746], [1.995, 3.933, 9.234], [8.772, 6.624, 4.959], [0.866, 8.572, 0.867], [6.572, 3.233, 1.675], [9.337, 9.31, 6.369], [4.013, 5.104, 1.066], [4.399, 9.944, 8.24], [5.935, 9.14, 2.655], [5.65, 2.877, 4.561], [2.093, 9.94, 6.445], [1.79, 4.638, 3.413], [2.71, 1.8, 4.24], [8.585, 2.65, 8.756], [6.468, 0.91, 9.762], [0.652, 6.448, 8.857], [9.34, 3.479, 2.721]], "Ti": [[0.639, 1.55, 0.676], [5.691, 8.023, 0.233], [8.153, 3.691, 5.943]]}}, "structure_relaxed_by_dft": {"cubic_cell_side_angstrom": 10.241, "positions_angstrom": {"Mg": [[8.468, 0.998, 3.711], [2.616, 6.829, 5.909], [8.413, 8.453, 9.314], [4.84, 8.565, 5.685], [8.417, 7.999, 2.301], [7.789, 5.649, 8.631], [1.114, 4.24, 6.072], [3.268, 9.517, 2.558], [3.23, 6.951, 9.186], [7.148, 0.538, 6.774]], "O": [[6.658, 1.945, 0.759], [1.966, 3.583, 7.652], [1.968, 0.984, 5.459], [0.342, 4.458, 2.606], [9.386, 6.828, 8.521], [4.362, 8.536, 9.032], [9.286, 5.187, 5.707], [4.897, 0.907, 9.276], [1.415, 7.522, 9.872], [2.891, 0.154, 7.812], [0.582, 9.626, 6.948], [5.643, 4.529, 4.719], [9.635, 1.744, 9.591], [4.306, 6.65, 0.664], [0.733, 4.987, 9.501], [6.148, 2.51, 3.146], [7.439, 9.804, 2.923], [1.784, 8.334, 2.146], [2.852, 8.728, 5.798], [6.88, 4.884, 6.913], [7.962, 3.947, 1.959], [5.344, 4.239, 1.266], [8.282, 9.302, 7.588], [1.849, 3.233, 4.26], [7.132, 6.762, 5.238], [9.014, 6.61, 3.409], [4.949, 9.07, 3.875], [9.75, 1.952, 2.183], [9.523, 7.843, 5.674], [5.392, 9.89, 6.987], [7.288, 1.544, 8.543], [9.537, 8.427, 0.804], [1.798, 5.615, 4.661], [6.495, 7.71, 1.967], [4.684, 6.592, 6.145], [6.702, 2.342, 5.696], [8.71, 0.197, 5.426], [2.673, 1.083, 2.881], [8.842, 3.033, 4.249], [8.074, 3.964, 9.397], [1.835, 6.489, 7.668], [1.229, 10.116, 0.366], [4.166, 2.25, 4.847], [4.95, 9.555, 1.44], [9.074, 2.837, 7.203], [6.932, 9.627, 10.041], [2.961, 4.86, 2.266], [3.303, 4.744, 9.772], [6.848, 7.087, 9.529], [1.822, 2.719, 0.053]], "Si": [[5.996, 5.728, 5.792], [1.95, 3.925, 9.195], [8.779, 6.61, 4.952], [0.913, 8.559, 0.849], [6.518, 3.223, 1.721], [9.34, 9.291, 6.389], [3.988, 5.093, 1.005], [4.382, 9.99, 8.262], [5.982, 9.146, 2.651], [5.601, 2.895, 4.62], [2.074, 9.974, 6.478], [1.778, 4.647, 3.369], [2.691, 1.808, 4.276], [8.537, 2.61, 8.786], [6.417, 0.892, 9.815], [0.658, 6.464, 8.811], [9.314, 3.463, 2.723]], "Ti": [[0.626, 1.525, 0.635], [5.688, 8.011, 0.246], [8.149, 3.674, 5.949]]}}, "run_times": ["a learned potential's quench at 7 K/ps in LAMMPS, 4 melts to a run, 4 runs (400 to 403 atoms): 3,190 to 3,964 s each on 4 vCPUs (AMD EPYC).", "a learned potential's quench of 6 small cells in LAMMPS (82 atoms): 230 s on 4 vCPUs (AMD EPYC).", "r²SCAN relaxation, 6 runs (79 to 82 atoms): 28 to 45 s each on 16 vCPUs (AMD EPYC, Intel Xeon).", "r²SCAN single point, 6 runs (79 to 82 atoms): 5 to 14 s each on 16 vCPUs (AMD EPYC, Intel Xeon).", "HSE06 single point, 6 runs (79 to 82 atoms): 14 to 30 s each on 16 vCPUs (AMD EPYC, Intel Xeon)."]}